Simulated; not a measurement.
{"series": "Adsorption of the compounds M(NEtMe)4 on hydroxylated α-Al₂O₃(0001), with 15.3 bridging OH per nm²", "what_changes": "the central atom M", "about": "These values are gathered from the members' own records, and the series may have further members that aren't given here. A pair of members is compared in the methods that have both. The methods disagree on it if two put it in opposite orders, each by more than any stated margin, and it's otherwise too close to tell if one is within that margin. Signs are counted likewise. A percentage is null where the mean size is within the margin. Agreement between methods doesn't show that they're right.", "quantities": [{"quantity": "adsorption energy, in eV", "methods_and_checks": ["Plane-wave PAW DFT, with one adsorbate in a periodic slab's cell. A learned potential proposed the poses, r²SCAN+rVV10 relaxed the best, and the other functionals took its lowest structure, which they relaxed again on metals and left as it was elsewhere, so another form may be lower in them. Each value is for the lowest structure found in which the adsorbate stays whole, counted from the clean slab and the free adsorbate, and is negative for binding. A member that reacted in every start, or in effect in its lowest structure, is missing. Reactions weren't searched for and no barrier was calculated, so a member with no remark on a lower product may be only metastable too. Members can also differ in their cell, as each one's coverage shows, and unlike surfaces in their slab's thickness and in how fully they're ended."], "members": [{"member": "Ti(NEtMe)4", "note": "0.7 per nm²; no bond to the surface; its class is unchecked against measurements", "r²SCAN+rVV10": -1.03, "rev-vdW-DF2": -0.84, "RPBE-D3": -1.12, "HSE06-D3": -1.15, "ωB97M-V": -1.14}, {"member": "V(NEtMe)4", "note": "0.7 per nm²; no bond to the surface; its class is unchecked against measurements", "r²SCAN+rVV10": -0.98, "rev-vdW-DF2": -0.83, "RPBE-D3": -1.07, "HSE06-D3": -1.1, "ωB97M-V": -1.07}, {"member": "Zr(NEtMe)4", "note": "0.7 per nm²; Zr bonded to the surface's O at 2.70 Å, hydrogen-bonded; its class is unchecked against measurements", "r²SCAN+rVV10": -1.34, "rev-vdW-DF2": -1.07, "RPBE-D3": -1.32, "HSE06-D3": -1.45, "ωB97M-V": -1.41}, {"member": "Sn(NEtMe)4", "note": "0.7 per nm²; hydrogen-bonded; its class is unchecked against measurements", "r²SCAN+rVV10": -1.11, "rev-vdW-DF2": -0.94, "RPBE-D3": -1.16, "HSE06-D3": -1.18, "ωB97M-V": -1.2}, {"member": "Hf(NEtMe)4", "note": "0.7 per nm²; Hf bonded to the surface's O at 2.48 Å, hydrogen-bonded; its class is unchecked against measurements", "r²SCAN+rVV10": -1.3, "rev-vdW-DF2": -1.06, "RPBE-D3": -1.36, "HSE06-D3": -1.44, "ωB97M-V": -1.35}], "agreement": {"margin": 0.05, "all methods": {"on_each_member's_sign": {"agree": 5, "disagree": 0}, "on_each_pair's_order": {"agree": 7, "disagree": 0, "too_close_to_tell": 3}}, "rev-vdW-DF2 against r²SCAN+rVV10": {"on_each_member's_sign": {"agree": 5, "disagree": 0}, "on_each_pair's_order": {"agree": 8, "disagree": 0, "too_close_to_tell": 2}, "mean_difference": 0.204, "mean_absolute_difference_as_percent_of_the_mean_size": 17.7, "mean_absolute_difference_in_changes_between_members_as_percent_of_their_mean_size": 31.3}, "RPBE-D3 against r²SCAN+rVV10": {"on_each_member's_sign": {"agree": 5, "disagree": 0}, "on_each_pair's_order": {"agree": 7, "disagree": 0, "too_close_to_tell": 3}, "mean_difference": -0.054, "mean_absolute_difference_as_percent_of_the_mean_size": 5.4, "mean_absolute_difference_in_changes_between_members_as_percent_of_their_mean_size": 26.3}, "HSE06-D3 against r²SCAN+rVV10": {"on_each_member's_sign": {"agree": 5, "disagree": 0}, "on_each_pair's_order": {"agree": 7, "disagree": 0, "too_close_to_tell": 3}, "mean_difference": -0.112, "mean_absolute_difference_as_percent_of_the_mean_size": 9.7, "mean_absolute_difference_in_changes_between_members_as_percent_of_their_mean_size": 15.2}, "ωB97M-V against r²SCAN+rVV10": {"on_each_member's_sign": {"agree": 5, "disagree": 0}, "on_each_pair's_order": {"agree": 8, "disagree": 0, "too_close_to_tell": 2}, "mean_difference": -0.082, "mean_absolute_difference_as_percent_of_the_mean_size": 7.1, "mean_absolute_difference_in_changes_between_members_as_percent_of_their_mean_size": 14.1}}}]}